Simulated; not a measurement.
{"material": "P4/mmm Ba₂Nb₅O₉(001) on Fd-3m MgAl₂O₄(100)", "family": "metals on semiconductors and insulators", "design": {"substrate": "MgAl2O4", "film": "Ba2Nb5O9", "fit": 1}, "method": "One abrupt interface between two stoichiometric slabs in vacuum, at 0 K, with the film strained to the substrate. Indices are on the axes of each space group's standard setting. Each crystal was relaxed beforehand in r²SCAN+rVV10 in VASP. The learned potential PET-MAD ranked its faces and endings, and with D3 chose the arrangement, and but for magnetic metals and some other magnets set the film's thinning and inner displacements and each slab's far face, which DFT holds as they are. r²SCAN+rVV10 in our DFT code (PAW, 480 eV, dipole correction) relaxed up to 6 Å on each side of the interface, and the same atoms of each slab alone, for up to three pairs of endings. The values are those of the pair with the highest work of separation less the cost of its two cuts, which is the potential's less what the bare slabs gain in DFT. That pair's bare substrate is then looked up in a table, made once beforehand, of the slabs that this library's calculations relaxed for the same cut of that face. The lowest in the same cell and on the same k-mesh is taken, unless one on another mesh, or in a smaller cell that tiles this one, is clearly lower. Any with more paired anions is passed over. The table's slab is run as it stands, in this cell and on this k-mesh, and here it's 0.81 J/m² lower than the search's own. So the work of separation, the substrate's bare levels and the dipole are that slab's. The bare film is the search's own, and may not be its lowest. The field that carries the joined cell's band edges to the interface is still fitted with the search's own slab. Band edges are those of the unstrained bulk crystals in HSE06, plus any spin–orbit shift, lined up by the atoms' potentials in each slab's middle, and followed to the interface along any field there.", "check_against_measurements": {"summary": "The barriers were compared with published measurements on 249 pairs, whatever face was measured and with a pair's two barriers related by its measured gap, and were 0.45 eV off for electrons and 0.53 for holes (root mean square), with the largest misses on wide gaps. Their differences between two substrates under one metal beat predicting none, though for electrons only narrowly without the gaps of over 5 eV, but those between two metals on one substrate didn't: they were 0.44 eV off against 0.38, though 70% of those measured at 0.2 eV or more had the right sign. The works were compared with those of 62 pairs, mostly from liquid drops on ceramics or glass and then raised by 28% (the median by which the solid metals' calculated surface energies exceed their liquids' measured surface tensions), and were 0.76 J/m² too high on average, most of all on nitrides, SiC and diamond, and their differences were worse than predicting none (1.04 against 0.54 J/m²). The dipole is unchecked. Where two metals' barriers were calculated to differ by 0.65 eV or more, the measured difference was typically a third of that, so a ranking of metals is the calculation's, and may not hold in real contacts. The 25 electron barriers that were calculated at 0.6 eV or less, with 1.5 eV or more for holes, were 0.5 eV too low on average. About a fifth of the library was added after this comparison: most of its magnets, ordered alloys and semimetals, every crystal of over 24 atoms, and those with Pr, Nd or a noble gas. Eleven electron barriers with those metals, seven of them Cr's, were then 0.77 eV off, or 0.43 without Cr on BN, which was 2.2 eV too low. Three more were stopped unfinished.", "properties": {"electron barrier": {"bar": "missed, with an error in a change of substrate of 0.63 eV, against a bar of 0.40 and 1.31 for predicting no change", "least_change_taken_as_resolved": "0.65 eV"}, "hole barrier": {"bar": "missed, with an error in a change of substrate of 0.80 eV, against a bar of 0.40 and 1.71 for predicting no change", "least_change_taken_as_resolved": "0.8 eV"}}, "failed": {"a barrier's change between two metals on one substrate": "an error of 0.44 eV, against a bar of 0.40 and 0.38 for predicting no change", "work of separation": "an error in a change of 1.04 J/m², against a bar of 0.45 and 0.54 for predicting no change"}}, "known_limit": "Against measurements of liquid metals on crystals with a gap, this method's works of separation did worse than predicting no change. They are those of ideal, clean faces, and can be many times the measured ones, above all on diamond, SiC and nitrides. Our DFT code often warns that a k-mesh, which is shifted off Γ, lacks the crystal's symmetry. For 107 bulk crystals with that warning, the HSE06 gaps were within 0.1 eV of VASP's. Its effect on the slabs is untested.", "warnings": ["Nothing tests how far the two crystals would react in time, or whether this interface could be grown. Other faces, endings or oxygen contents can give very different values."], "caution": "Some of these results are doubtful; see the notes after them.", "substrate": {"formula": "MgAl2O4", "space_group": "Fd-3m", "lattice_lengths_A": [8.062, 8.062, 8.062], "face": "(100)", "cells_in_the_ending": 1, "outer_planes_before_relaxing": "AlO₂, Mg at 1.1 Å, Al₂O₄ at 2.1 Å (the cut goes through a plane of Al₂O₄, and leaves it partly filled, with AlO₂)", "on_the_relaxed_bare_face": "each element's outermost atom lies at a depth of 0.0 Å for O, 1.0 Å for Al and 1.2 Å for Mg", "hse06_gap_eV": 7.27, "r2scan_rvv10_gap_without_spin_orbit_coupling_eV": 6.22, "spin_orbit_coupling_included": false, "bare_ionisation_energy_eV": 8.99, "bare_electron_affinity_eV": 1.72}, "film": {"formula": "Ba2Nb5O9", "space_group": "P4/mmm", "lattice_lengths_A": [4.168, 4.168, 12.203], "face": "(001)", "cells_in_the_ending": 1, "outer_planes_before_relaxing": "NbO₂, Nb₂O at 2.1 Å", "on_the_relaxed_bare_face": "each element's outermost atom lies at a depth of 0.0 Å for O, 0.1 Å for Nb and 6.2 Å for Ba", "note": "The lattice lengths are the unstrained crystal's, and the bare levels the strained film's.", "bare_work_function_eV": 2.72}, "fit": "2 cells of Ba₂Nb₅O₉(001) on 1 of MgAl₂O₄(100), with [1-10] along [011], in 32.5 Å² and 95 atoms; the film is strained by −3.3% and −3.3% in the plane and +2.4% along its normal", "values": {"electron_barrier_eV": null, "hole_barrier_eV": null, "work_of_separation_J_per_m2": null, "shortest_distance_across_A": null, "interface_dipole_eV": null}, "standard_errors": {}, "definitions": {"electron_barrier_eV": "The substrate's conduction edge less the Fermi level.", "hole_barrier_eV": "The Fermi level less the substrate's valence edge.", "work_of_separation_J_per_m2": "The energy to part the interface into two relaxed slabs, with the film still strained.", "shortest_distance_across_A": "The shortest distance between an atom of the substrate and one of the film.", "interface_dipole_eV": "How far joining raises the film's levels against the substrate's, from where a common vacuum level puts them."}, "search": ["MgAl₂O₄ ends, before relaxing and in one cell of its face, in AlO₂, Mg at 1.1 Å, Al₂O₄ at 2.1 Å (the cut goes through a plane of Al₂O₄, and leaves it partly filled, with AlO₂)", "Ba₂Nb₅O₉ ends, before relaxing and in one cell of its face, in NbO₂, Nb₂O at 2.1 Å"], "other_endings": null, "bonding": null, "structure": {"cell_A": [[5.7, 0.0, 0.0], [0.0, 5.7, 0.0], [0.0, 0.0, 44.8]], "symbols": "O Al O Mg O O Al Al O O Mg O O Al Al O O Mg O O Al Al O O Mg O O Al Al O O Mg O O Al Al O O Mg O O Al Al O O Mg O O Al Al O O Mg O O Al Al O O Mg O Al O Ba O Nb O O O Ba O O Nb Nb Nb O Nb O O Ba O Nb O O O Ba O O Nb Nb Nb O Nb O O", "substrate_atoms": 63, "positions_from_the_learned_potential_A": [[1.28, 3.2, 6.89], [5.66, 3.94, 7.52], [4.09, 4.57, 7.44], [2.75, 3.1, 8.06], [5.61, 1.12, 9.14], [0.09, 4.37, 9.27], [4.18, 5.61, 9.17], [1.35, 0.05, 9.5], [2.71, 4.44, 9.51], [2.79, 1.27, 9.24], [0.01, 2.7, 10.3], [1.56, 0.08, 11.3], [4.09, 0.01, 11.18], [2.87, 1.45, 11.33], [2.83, 4.28, 11.35], [4.12, 2.85, 11.43], [1.57, 2.84, 11.45], [5.64, 5.7, 12.35], [2.85, 4.12, 13.24], [2.85, 1.58, 13.24], [1.43, 2.85, 13.35], [4.28, 2.85, 13.35], [0.0, 1.58, 13.46], [5.7, 4.12, 13.46], [2.85, -0.0, 14.36], [4.43, 2.85, 15.26], [1.27, 2.85, 15.26], [-0.0, 4.28, 15.37], [-0.0, 1.43, 15.37], [1.27, -0.0, 15.47], [4.43, -0.0, 15.47], [2.85, 2.85, 16.37], [5.7, 1.27, 17.27], [5.7, 4.43, 17.27], [4.28, -0.0, 17.38], [1.43, -0.0, 17.38], [2.85, 4.43, 17.49], [2.85, 1.27, 17.49], [5.7, 2.85, 18.39], [1.58, -0.0, 19.29], [4.12, -0.0, 19.29], [2.85, 1.43, 19.4], [2.85, 4.28, 19.4], [4.12, 2.85, 19.5], [1.58, 2.85, 19.5], [5.7, 5.65, 20.38], [2.85, 4.12, 21.33], [2.86, 1.58, 21.32], [1.43, 2.86, 21.39], [4.27, 2.87, 21.39], [5.69, 1.57, 21.44], [0.01, 4.1, 21.56], [2.91, 5.7, 22.46], [4.45, 2.78, 23.4], [1.25, 2.77, 23.29], [5.69, 4.23, 23.54], [5.67, 1.34, 23.23], [1.3, 0.06, 23.63], [4.54, 5.67, 23.49], [2.8, 2.61, 24.41], [0.46, 4.2, 25.38], [1.55, 5.57, 25.46], [2.73, 1.14, 25.55], [2.98, 4.07, 37.85], [2.97, 1.21, 37.91], [2.97, 1.21, 35.88], [4.39, 2.64, 35.9], [1.54, 2.64, 35.9], [2.97, 1.21, 33.87], [2.97, 4.06, 33.73], [4.39, 2.64, 31.81], [1.54, 2.64, 31.8], [2.97, 1.21, 31.68], [4.4, 2.65, 29.66], [1.53, 2.65, 29.63], [2.97, 4.07, 29.71], [3.01, 1.25, 27.61], [4.37, 2.66, 27.5], [1.54, 2.64, 27.57], [0.13, 1.22, 37.85], [0.12, 4.06, 37.91], [0.12, 4.06, 35.88], [1.54, 5.49, 35.9], [4.39, 5.49, 35.9], [0.12, 4.06, 33.87], [0.12, 1.21, 33.73], [1.54, 5.49, 31.73], [4.39, 5.49, 31.79], [0.12, 4.07, 31.68], [1.54, 5.48, 29.57], [4.41, 5.47, 29.61], [0.12, 1.21, 29.71], [0.08, 4.02, 27.54], [1.54, 5.49, 27.35], [4.4, 5.49, 27.53]], "relaxed_positions_A": [[1.28, 3.2, 6.89], [5.66, 3.94, 7.52], [4.09, 4.57, 7.44], [2.75, 3.1, 8.06], [5.61, 1.12, 9.14], [0.09, 4.37, 9.27], [4.18, 5.61, 9.17], [1.35, 0.05, 9.5], [2.71, 4.44, 9.51], [2.79, 1.27, 9.24], [0.01, 2.7, 10.3], [1.56, 0.08, 11.3], [4.09, 0.01, 11.18], [2.87, 1.45, 11.33], [2.83, 4.28, 11.35], [4.12, 2.85, 11.43], [1.57, 2.84, 11.45], [5.64, 5.7, 12.35], [2.85, 4.12, 13.24], [2.85, 1.58, 13.24], [1.43, 2.85, 13.35], [4.28, 2.85, 13.35], [0.0, 1.58, 13.46], [5.7, 4.12, 13.46], [2.85, 0.0, 14.36], [4.43, 2.85, 15.26], [1.27, 2.85, 15.26], [0.0, 4.28, 15.37], [0.0, 1.43, 15.37], [1.27, 0.0, 15.47], [4.43, 0.0, 15.47], [2.85, 2.85, 16.37], [5.7, 1.27, 17.27], [5.7, 4.43, 17.27], [4.28, 0.0, 17.38], [1.43, 0.0, 17.38], [2.85, 4.43, 17.49], [2.85, 1.27, 17.49], [5.7, 2.85, 18.39], [1.58, 0.0, 19.29], [4.12, 0.0, 19.29], [2.85, 1.43, 19.4], [2.85, 4.28, 19.4], [4.12, 2.85, 19.5], [1.58, 2.85, 19.5], [5.7, 5.64, 20.4], [2.85, 4.13, 21.32], [2.85, 1.57, 21.31], [1.43, 2.85, 21.41], [4.27, 2.87, 21.41], [5.69, 1.57, 21.44], [0.01, 4.09, 21.55], [2.9, 5.7, 22.49], [4.43, 2.78, 23.4], [1.26, 2.76, 23.29], [5.7, 4.22, 23.57], [5.66, 1.33, 23.23], [1.28, 0.05, 23.63], [4.54, 5.65, 23.49], [2.79, 2.65, 24.48], [0.52, 4.16, 25.37], [1.53, 5.59, 25.5], [2.74, 1.11, 25.53], [2.99, 4.05, 37.86], [2.98, 1.19, 37.91], [2.98, 1.19, 35.88], [4.41, 2.62, 35.91], [1.56, 2.62, 35.91], [2.98, 1.19, 33.88], [2.98, 4.05, 33.74], [4.41, 2.62, 31.81], [1.56, 2.62, 31.8], [2.98, 1.19, 31.7], [4.41, 2.62, 29.67], [1.55, 2.62, 29.64], [2.98, 4.05, 29.71], [3.02, 1.22, 27.63], [4.41, 2.61, 27.54], [1.57, 2.63, 27.57], [0.14, 1.2, 37.86], [0.13, 4.04, 37.91], [0.13, 4.04, 35.88], [1.56, 5.47, 35.91], [4.41, 5.47, 35.91], [0.13, 4.04, 33.88], [0.13, 1.2, 33.74], [1.55, 5.47, 31.74], [4.4, 5.47, 31.79], [0.14, 4.05, 31.7], [1.55, 5.46, 29.57], [4.41, 5.46, 29.63], [0.13, 1.19, 29.71], [0.1, 3.99, 27.58], [1.52, 5.5, 27.36], [4.4, 5.45, 27.54]], "largest_force_eV_per_A": 0.076}, "notes_on_the_results": {"warnings": ["MgAl₂O₄'s bare levels, and so the dipole, are those of its partly filled plane, and may be far from a real surface's. So may the line-up, where the crystals hardly bond.", "Alone, the slab of MgAl₂O₄ has rearranged, moving an atom of O by 2.8 Å. Its bare levels are that slab's, and the work is measured against it.", "The method joins the film to the table's slab again only where under 0.5 J/m² of work is left, so this joined cell is the search's own, and may not be the lowest. A lower one would have a higher work, and could have another line-up and dipole.", "The comparison with measurements had each search's own bare slabs and joined cell, so it doesn't test a work that is found this way."], "why_null": "Values of electron_barrier_eV, hole_barrier_eV, work_of_separation_J_per_m2, shortest_distance_across_A, interface_dipole_eV, other_endings and bonding that aren't known to be sound are left out."}, "run_times": ["structure search with the learned potential PET-MAD and D3 (95 atoms): 218 s on 16 vCPUs (AMD EPYC).", "r²SCAN+rVV10 potentials and edges of a bulk crystal in our DFT code (14 atoms): 4 s on 16 vCPUs (AMD EPYC).", "HSE06 band edges of a bulk crystal in our DFT code (14 atoms): 11 s on 16 vCPUs (Intel Xeon).", "r²SCAN+rVV10 relaxation of a slab in our DFT code, 2 runs (63 to 95 atoms): 87 to 543 s each on 16 vCPUs (Intel Xeon).", "r²SCAN+rVV10 single point of a slab in our DFT code, 2 runs (63 to 95 atoms): 53 to 194 s each on 16 vCPUs (AMD EPYC, Intel Xeon).", "r²SCAN+rVV10 relaxation of a slab in our DFT code, 3 runs (32 to 95 atoms): 154 to 1,893 s each on 16 vCPUs (Intel Xeon).", "r²SCAN+rVV10 single point of a slab in our DFT code, 3 runs (32 to 95 atoms): 101 to 853 s each on 16 vCPUs (Intel Xeon).", "r²SCAN+rVV10 single point of the table's slab in our DFT code (63 atoms): 81 s on 16 vCPUs (Intel Xeon).", "HSE06 band edges of MgAl₂O₄, at listed points and over the zone, in our DFT code (14 atoms): 17 s on 16 vCPUs (AMD EPYC)."]}